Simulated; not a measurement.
{"material": "Fm-3m Rh₂P(111) on P6₃/m Ca₅P₃O₁₂F(11-20)", "family": "metals on semiconductors and insulators", "design": {"substrate": "Ca5P3O12F", "film": "Rh2P", "fit": 1}, "method": "One abrupt interface between two stoichiometric slabs in vacuum, at 0 K, with the film strained to the substrate. Indices are on the axes of each space group's standard setting. Each crystal was relaxed beforehand in r²SCAN+rVV10 in VASP. The learned potential PET-MAD ranked its faces and endings, and with D3 chose the arrangement, and but for magnetic metals and some other magnets set the film's thinning and inner displacements and each slab's far face, which DFT holds as they are. r²SCAN+rVV10 in our DFT code (PAW, 480 eV, dipole correction) relaxed up to 6 Å on each side of the interface, and the same atoms of each slab alone, for up to three pairs of endings. The values are those of the pair with the highest work of separation less the cost of its two cuts, which is the potential's less what the bare slabs gain in DFT. Band edges are those of the unstrained bulk crystals in HSE06, plus any spin–orbit shift from r²SCAN in VASP, lined up by the atoms' potentials in each slab's middle, and followed to the interface along any field there.", "check_against_measurements": {"summary": "The barriers were compared with published measurements on 249 pairs, whatever face was measured and with a pair's two barriers related by its measured gap, and were 0.45 eV off for electrons and 0.53 for holes (root mean square), with the largest misses on wide gaps. Their differences between two substrates under one metal beat predicting none, though for electrons only narrowly without the gaps of over 5 eV, but those between two metals on one substrate didn't: they were 0.44 eV off against 0.38, though 70% of those measured at 0.2 eV or more had the right sign. The works were compared with those of 62 pairs, mostly from liquid drops on ceramics or glass and then raised by 28% (the median by which the solid metals' calculated surface energies exceed their liquids' measured surface tensions), and were 0.76 J/m² too high on average, most of all on nitrides, SiC and diamond, and their differences were worse than predicting none (1.04 against 0.54 J/m²). The dipole is unchecked. Where two metals' barriers were calculated to differ by 0.65 eV or more, the measured difference was typically a third of that, so a ranking of metals is the calculation's, and may not hold in real contacts. The 25 electron barriers that were calculated at 0.6 eV or less, with 1.5 eV or more for holes, were 0.5 eV too low on average. About a fifth of the library was added after this comparison: most of its magnets, ordered alloys and semimetals, every crystal of over 24 atoms, and those with Pr, Nd or a noble gas. Eleven electron barriers with those metals, seven of them Cr's, were then 0.77 eV off, or 0.43 without Cr on BN, which was 2.2 eV too low. Three more were stopped unfinished.", "properties": {"electron barrier": {"bar": "missed, with an error in a change of substrate of 0.63 eV, against a bar of 0.40 and 1.31 for predicting no change", "least_change_taken_as_resolved": "0.65 eV"}, "hole barrier": {"bar": "missed, with an error in a change of substrate of 0.80 eV, against a bar of 0.40 and 1.71 for predicting no change", "least_change_taken_as_resolved": "0.8 eV"}}, "failed": {"a barrier's change between two metals on one substrate": "an error of 0.44 eV, against a bar of 0.40 and 0.38 for predicting no change", "work of separation": "an error in a change of 1.04 J/m², against a bar of 0.45 and 0.54 for predicting no change"}}, "known_limit": "Against measurements of liquid metals on crystals with a gap, this method's works of separation did worse than predicting no change. They are those of ideal, clean faces, and can be many times the measured ones, above all on diamond, SiC and nitrides.", "warnings": ["Only those faces of Ca₅P₃O₁₂F that have small cells were tried, so it may have one of lower energy.", "Nothing tests how far the two crystals would react in time, or whether this interface could be grown. Other faces, endings or oxygen contents can give very different values."], "caution": "Some of these results are doubtful; see the notes after them.", "substrate": {"formula": "Ca5P3O12F", "space_group": "P6_3/m", "lattice_lengths_A": [9.32, 9.32, 6.859], "face": "(11-20)", "cells_in_the_ending": 1, "outer_planes_before_relaxing": "Ca₂OF, O₄ at 1.1 Å, Ca₂PO at 1.4 Å, PO₂ at 1.9 Å (the cut goes through a plane of Ca₄O₂F₂, and leaves it partly filled, with Ca₂OF)", "on_the_relaxed_bare_face": "each element's outermost atom lies at a depth of 0.0 Å for O, 0.6 Å for F, 0.7 Å for Ca and 1.3 Å for P", "hse06_gap_eV": 7.54, "r2scan_rvv10_gap_without_spin_orbit_coupling_eV": 6.38, "spin_orbit_coupling_included": false, "bare_ionisation_energy_eV": 7.09, "bare_electron_affinity_eV": -0.45}, "film": {"formula": "Rh2P", "space_group": "Fm-3m", "lattice_lengths_A": [5.498, 5.498, 5.498], "face": "(111)", "cells_in_the_ending": 1, "outer_planes_before_relaxing": "Rh, P at 0.8 Å, Rh at 1.6 Å", "on_the_relaxed_bare_face": "each element's outermost atom lies at a depth of 0.0 Å for Rh and 0.7 Å for P", "note": "The lattice lengths are the unstrained crystal's, and the bare levels the strained film's.", "bare_work_function_eV": 4.74}, "fit": "8 cells of Rh₂P(111) on 1 of Ca₅P₃O₁₂F(11-20), with [1-21] along [0001], in 110.7 Å² and 264 atoms; the film is strained by +3.8% and +1.9% in the plane and −3.0% along its normal", "values": {"electron_barrier_eV": 4.09, "hole_barrier_eV": 3.45, "work_of_separation_J_per_m2": 0.67, "shortest_distance_across_A": 2.15, "interface_dipole_eV": 1.1}, "standard_errors": {}, "definitions": {"electron_barrier_eV": "The substrate's conduction edge less the Fermi level.", "hole_barrier_eV": "The Fermi level less the substrate's valence edge.", "work_of_separation_J_per_m2": "The energy to part the interface into two relaxed slabs, with the film still strained.", "shortest_distance_across_A": "The shortest distance between an atom of the substrate and one of the film.", "interface_dipole_eV": "How far joining raises the film's levels against the substrate's, from where a common vacuum level puts them."}, "search": ["the learned potential PET-MAD, with D3's dispersion, relaxed 32 placings, and has a work of separation of 0.81 J/m² for this one", "Ca₅P₃O₁₂F ends, before relaxing and in one cell of its face, in Ca₂OF, O₄ at 1.1 Å, Ca₂PO at 1.4 Å, PO₂ at 1.9 Å (the cut goes through a plane of Ca₄O₂F₂, and leaves it partly filled, with Ca₂OF)", "Rh₂P ends, before relaxing and in one cell of its face, in Rh, P at 0.8 Å, Rh at 1.6 Å"], "other_endings": [], "bonding": "shortest distance across 2.15 Å (Rh–O, the film's atom first); contacts within 1.17 times their covalent radii and 0.7 Å of both atoms' shortest: Rh–O 2.7 per nm² at 2.15–2.39 Å, Rh–F 0.9 per nm² at 2.28 Å, Rh–Ca 4.5 per nm² at 2.82–3.50 Å, P–Ca 0.9 per nm² at 3.10 Å", "structure": {"cell_A": [[6.859, 0.0, 0.0], [0.0, 16.142, 0.0], [0.0, 0.0, 44.8]], "symbols": "O Ca Ca F O O O O P Ca Ca O P O O O O O O P Ca Ca P O O O O O O P O Ca Ca P O O O O O Ca Ca Ca Ca F F O O O O O P Ca Ca O P O O O O O O P Ca Ca P O O O O O O P O Ca Ca P O O O O O Ca Ca Ca Ca F F O O O O O P Ca Ca O P O O O O O O P Ca Ca P O O O O O O P O Ca Ca P O O O O O Ca Ca Ca Ca F F O O O O O P Ca Ca O P O O O O O O P Ca Ca P O O O O O O P O Ca Ca P O O O O Ca Ca F O Rh P Rh Rh P Rh Rh P Rh Rh P Rh Rh P Rh Rh P Rh Rh P Rh Rh P Rh Rh P Rh Rh P Rh Rh P Rh Rh P Rh Rh P Rh Rh P Rh Rh P Rh Rh P Rh Rh P Rh Rh P Rh Rh P Rh Rh P Rh Rh P Rh Rh P Rh Rh P Rh Rh P Rh Rh P Rh Rh P Rh Rh P Rh Rh P Rh Rh P Rh Rh P Rh Rh P Rh Rh P Rh", "substrate_atoms": 168, "positions_from_the_learned_potential_A": [[1.61, 7.06, 6.81], [0.19, 10.88, 7.5], [0.27, 5.38, 7.56], [5.16, 16.05, 7.36], [1.57, 12.49, 7.74], [2.69, 2.26, 7.94], [0.26, 3.02, 7.97], [1.63, 9.36, 7.93], [1.68, 7.84, 8.12], [4.99, 1.93, 8.3], [5.11, 14.26, 8.57], [5.15, 11.89, 8.37], [1.65, 3.09, 8.68], [1.98, 4.6, 8.8], [5.21, 5.47, 8.74], [0.42, 7.36, 8.96], [2.88, 7.52, 9.03], [2.9, 14.22, 9.04], [0.43, 14.19, 9.21], [1.68, 13.29, 9.03], [1.7, 0.15, 9.49], [5.04, 7.87, 9.63], [5.14, 11.07, 9.69], [3.99, 10.07, 9.83], [6.42, 10.18, 9.62], [6.32, 0.7, 9.94], [3.85, 0.72, 10.07], [1.57, 2.51, 10.13], [4.94, 3.36, 10.18], [5.16, 4.89, 10.15], [1.76, 12.38, 10.3], [1.78, 9.99, 10.51], [1.79, 6.07, 10.63], [5.13, 0.26, 10.79], [5.12, 14.88, 10.98], [4.04, 5.6, 10.95], [6.47, 5.17, 10.93], [5.17, 12.02, 10.9], [1.72, 15.15, 11.52], [6.83, 2.76, 11.77], [0.02, 13.44, 11.75], [3.42, 13.42, 11.79], [3.38, 2.64, 11.78], [1.76, 8.08, 11.78], [5.29, 8.09, 11.83], [5.18, 1.01, 12.13], [1.74, 4.17, 12.55], [2.96, 10.85, 12.56], [0.49, 10.83, 12.55], [1.71, 1.28, 12.66], [1.71, 15.9, 12.87], [5.14, 10.08, 12.87], [5.14, 6.12, 12.97], [5.14, 3.77, 13.12], [1.71, 11.29, 13.36], [1.71, 12.83, 13.39], [5.14, 13.51, 13.45], [0.48, 15.45, 13.66], [2.95, 15.45, 13.66], [2.95, 6.01, 13.77], [0.48, 6.01, 13.77], [1.71, 5.1, 13.78], [1.71, 8.13, 14.06], [5.14, 16.08, 14.16], [5.14, 2.97, 14.44], [3.91, 2.06, 14.45], [6.38, 2.06, 14.45], [6.38, 8.76, 14.56], [3.91, 8.76, 14.56], [1.71, 10.7, 14.77], [5.14, 11.38, 14.83], [5.14, 12.93, 14.86], [1.71, 4.3, 15.1], [1.71, 1.95, 15.25], [1.71, 14.14, 15.35], [5.14, 8.31, 15.35], [5.14, 6.79, 15.56], [3.91, 13.39, 15.65], [6.38, 13.39, 15.65], [5.14, 3.91, 15.66], [1.71, 7.09, 16.17], [0.0, 10.76, 16.44], [6.85, 5.38, 16.44], [3.43, 5.38, 16.44], [3.42, 10.76, 16.44], [1.71, 16.14, 16.44], [5.14, 16.14, 16.44], [5.14, 9.06, 16.71], [1.71, 12.23, 17.22], [2.95, 2.76, 17.23], [0.48, 2.76, 17.23], [1.71, 9.35, 17.32], [1.71, 7.83, 17.53], [5.14, 2.01, 17.53], [5.14, 14.2, 17.63], [5.14, 11.84, 17.78], [1.71, 3.22, 18.02], [1.71, 4.76, 18.05], [5.14, 5.44, 18.11], [0.48, 7.38, 18.32], [2.95, 7.38, 18.32], [2.95, 14.08, 18.43], [0.48, 14.08, 18.43], [1.71, 13.17, 18.44], [1.71, 0.06, 18.72], [5.14, 8.01, 18.82], [5.14, 11.04, 19.1], [3.91, 10.13, 19.11], [6.38, 10.13, 19.11], [6.38, 0.69, 19.22], [3.91, 0.69, 19.22], [1.71, 2.63, 19.43], [5.14, 3.31, 19.49], [5.14, 4.85, 19.52], [1.71, 12.37, 19.76], [1.71, 10.02, 19.91], [1.71, 6.06, 20.01], [5.14, 0.24, 20.01], [5.13, 14.87, 20.22], [3.93, 5.31, 20.34], [6.39, 5.29, 20.32], [5.16, 11.97, 20.33], [1.81, 15.16, 20.8], [0.01, 2.72, 21.11], [6.81, 13.51, 21.07], [3.39, 13.38, 21.09], [3.45, 2.69, 21.09], [1.8, 8.05, 21.09], [5.06, 8.09, 21.07], [5.14, 1.0, 21.37], [1.79, 4.19, 21.86], [2.97, 10.93, 21.93], [0.52, 10.59, 21.85], [1.71, 1.27, 21.99], [1.7, 15.88, 22.15], [5.16, 10.1, 22.19], [5.26, 6.18, 22.28], [5.17, 3.76, 22.67], [1.65, 11.22, 22.69], [1.47, 12.76, 22.71], [4.98, 13.65, 22.77], [0.39, 15.38, 22.79], [2.86, 15.45, 23.06], [3.04, 6.01, 23.21], [0.59, 6.05, 23.04], [1.78, 5.09, 23.12], [1.63, 8.21, 23.3], [5.13, 16.0, 23.4], [5.2, 2.82, 23.9], [3.95, 1.92, 23.84], [6.42, 1.9, 23.78], [6.2, 8.43, 23.6], [3.8, 8.74, 24.07], [1.66, 10.59, 24.07], [5.32, 11.56, 24.11], [4.95, 13.04, 24.2], [1.81, 4.21, 24.38], [1.74, 1.93, 24.43], [1.45, 14.09, 24.61], [5.16, 8.36, 24.72], [5.13, 6.93, 25.29], [3.54, 13.1, 24.84], [5.92, 13.94, 25.03], [5.23, 3.6, 25.22], [3.67, 5.23, 25.37], [3.49, 10.75, 25.39], [1.39, 0.01, 25.43], [5.4, 9.4, 25.8], [3.31, 14.59, 37.99], [1.03, 14.59, 37.34], [2.18, 0.46, 36.55], [1.06, 14.59, 35.0], [2.21, 0.47, 34.25], [3.36, 14.59, 33.5], [2.24, 0.48, 31.94], [3.41, 14.61, 31.18], [1.13, 14.63, 30.42], [3.48, 14.63, 28.87], [1.13, 14.61, 28.11], [2.3, 0.5, 27.38], [3.31, 2.48, 37.99], [1.03, 2.48, 37.34], [2.18, 4.5, 36.55], [1.06, 2.48, 35.0], [2.21, 4.5, 34.25], [3.36, 2.48, 33.5], [2.2, 4.49, 31.94], [3.38, 2.46, 31.19], [1.09, 2.47, 30.4], [3.43, 2.41, 28.9], [1.07, 2.44, 28.06], [2.21, 4.46, 27.65], [6.74, 0.46, 37.99], [4.46, 0.46, 37.34], [5.61, 2.48, 36.55], [4.49, 0.46, 35.0], [5.64, 2.49, 34.25], [6.79, 0.47, 33.5], [5.67, 2.47, 31.94], [6.82, 0.47, 31.18], [4.56, 0.46, 30.45], [6.8, 0.46, 28.84], [4.57, 0.46, 28.06], [5.69, 2.47, 27.28], [3.31, 6.52, 37.99], [1.03, 6.52, 37.34], [2.18, 8.54, 36.55], [1.06, 6.52, 35.0], [2.21, 8.54, 34.25], [3.36, 6.52, 33.5], [2.21, 8.53, 31.94], [3.35, 6.5, 31.22], [1.06, 6.51, 30.43], [3.39, 6.48, 28.95], [1.07, 6.51, 28.1], [2.25, 8.5, 27.54], [6.74, 4.5, 37.99], [4.46, 4.5, 37.34], [5.61, 6.52, 36.55], [4.49, 4.5, 35.0], [5.64, 6.52, 34.25], [6.79, 4.5, 33.5], [5.65, 6.5, 31.95], [6.79, 4.49, 31.2], [4.49, 4.47, 30.49], [6.74, 4.49, 28.92], [4.52, 4.46, 28.18], [5.69, 6.48, 27.42], [3.31, 10.55, 37.99], [1.03, 10.55, 37.34], [2.18, 12.57, 36.55], [1.06, 10.55, 35.0], [2.21, 12.58, 34.25], [3.36, 10.55, 33.5], [2.24, 12.58, 31.93], [3.39, 10.57, 31.18], [1.14, 10.56, 30.41], [3.52, 10.53, 28.85], [1.25, 10.58, 28.09], [2.3, 12.61, 27.54], [6.74, 8.53, 37.99], [4.46, 8.53, 37.34], [5.61, 10.55, 36.55], [4.49, 8.54, 35.0], [5.64, 10.56, 34.25], [6.79, 8.54, 33.5], [5.68, 10.56, 31.93], [6.81, 8.54, 31.19], [4.52, 8.52, 30.52], [6.78, 8.54, 28.9], [4.5, 8.41, 28.25], [5.91, 10.67, 27.41], [6.74, 12.57, 37.99], [4.46, 12.57, 37.34], [5.61, 14.59, 36.55], [4.49, 12.57, 35.0], [5.64, 14.59, 34.25], [6.79, 12.57, 33.5], [5.68, 14.59, 31.94], [6.83, 12.59, 31.2], [4.54, 12.58, 30.44], [0.0, 12.61, 28.93], [4.64, 12.59, 28.12], [5.74, 14.56, 27.27]], "relaxed_positions_A": [[1.61, 7.06, 6.81], [0.19, 10.88, 7.5], [0.27, 5.38, 7.56], [5.16, 16.05, 7.36], [1.57, 12.49, 7.74], [2.69, 2.26, 7.94], [0.26, 3.02, 7.97], [1.63, 9.36, 7.93], [1.68, 7.84, 8.12], [4.99, 1.93, 8.3], [5.11, 14.26, 8.57], [5.15, 11.89, 8.37], [1.65, 3.09, 8.68], [1.98, 4.6, 8.8], [5.21, 5.47, 8.74], [0.42, 7.36, 8.96], [2.88, 7.52, 9.03], [2.9, 14.22, 9.04], [0.43, 14.19, 9.21], [1.68, 13.29, 9.03], [1.7, 0.15, 9.49], [5.04, 7.87, 9.63], [5.14, 11.07, 9.69], [3.99, 10.07, 9.83], [6.42, 10.18, 9.62], [6.32, 0.7, 9.94], [3.85, 0.72, 10.07], [1.57, 2.51, 10.13], [4.94, 3.36, 10.18], [5.16, 4.89, 10.15], [1.76, 12.38, 10.3], [1.78, 9.99, 10.51], [1.79, 6.07, 10.63], [5.13, 0.26, 10.79], [5.12, 14.88, 10.98], [4.04, 5.6, 10.95], [6.47, 5.17, 10.93], [5.17, 12.02, 10.9], [1.72, 15.15, 11.52], [6.83, 2.76, 11.77], [0.02, 13.44, 11.75], [3.42, 13.42, 11.79], [3.38, 2.64, 11.78], [1.76, 8.08, 11.78], [5.29, 8.09, 11.83], [5.18, 1.01, 12.13], [1.74, 4.17, 12.55], [2.96, 10.85, 12.56], [0.49, 10.83, 12.55], [1.71, 1.28, 12.66], [1.71, 15.9, 12.87], [5.14, 10.08, 12.87], [5.14, 6.12, 12.97], [5.14, 3.77, 13.12], [1.71, 11.29, 13.36], [1.71, 12.83, 13.39], [5.14, 13.51, 13.45], [0.48, 15.45, 13.66], [2.95, 15.45, 13.66], [2.95, 6.01, 13.77], [0.48, 6.01, 13.77], [1.71, 5.1, 13.78], [1.71, 8.13, 14.06], [5.14, 16.08, 14.16], [5.14, 2.97, 14.44], [3.91, 2.06, 14.45], [6.38, 2.06, 14.45], [6.38, 8.76, 14.56], [3.91, 8.76, 14.56], [1.71, 10.7, 14.77], [5.14, 11.38, 14.83], [5.14, 12.93, 14.86], [1.71, 4.3, 15.1], [1.71, 1.95, 15.25], [1.71, 14.14, 15.35], [5.14, 8.31, 15.35], [5.14, 6.79, 15.56], [3.91, 13.39, 15.65], [6.38, 13.39, 15.65], [5.14, 3.91, 15.66], [1.71, 7.09, 16.17], [0.0, 10.76, 16.44], [6.85, 5.38, 16.44], [3.43, 5.38, 16.44], [3.42, 10.76, 16.44], [1.71, 16.14, 16.44], [5.14, 16.14, 16.44], [5.14, 9.06, 16.71], [1.71, 12.23, 17.22], [2.95, 2.76, 17.23], [0.48, 2.76, 17.23], [1.71, 9.35, 17.32], [1.71, 7.83, 17.53], [5.14, 2.01, 17.53], [5.14, 14.2, 17.63], [5.14, 11.84, 17.78], [1.71, 3.22, 18.02], [1.71, 4.76, 18.05], [5.14, 5.44, 18.11], [0.48, 7.38, 18.32], [2.95, 7.38, 18.32], [2.95, 14.08, 18.43], [0.48, 14.08, 18.43], [1.71, 13.17, 18.44], [1.71, 0.06, 18.72], [5.14, 8.01, 18.82], [5.14, 11.04, 19.1], [3.91, 10.13, 19.11], [6.38, 10.13, 19.11], [6.38, 0.69, 19.22], [3.91, 0.69, 19.22], [1.71, 2.63, 19.43], [5.14, 3.31, 19.49], [5.14, 4.85, 19.52], [1.71, 12.37, 19.76], [1.71, 10.02, 19.91], [1.71, 6.06, 20.01], [5.14, 0.24, 20.01], [5.13, 14.86, 20.2], [3.92, 5.32, 20.33], [6.39, 5.3, 20.32], [5.16, 11.98, 20.33], [1.81, 15.16, 20.8], [0.0, 2.72, 21.12], [6.81, 13.52, 21.09], [3.39, 13.38, 21.1], [3.44, 2.69, 21.11], [1.8, 8.06, 21.08], [5.08, 8.09, 21.06], [5.14, 0.99, 21.37], [1.78, 4.19, 21.87], [2.97, 10.95, 21.92], [0.52, 10.61, 21.84], [1.7, 1.27, 21.97], [1.7, 15.88, 22.15], [5.16, 10.11, 22.21], [5.25, 6.18, 22.29], [5.16, 3.76, 22.59], [1.65, 11.23, 22.68], [1.47, 12.77, 22.71], [4.98, 13.65, 22.76], [0.39, 15.39, 22.78], [2.85, 15.46, 23.07], [3.02, 6.02, 23.21], [0.57, 6.05, 23.04], [1.76, 5.09, 23.12], [1.64, 8.2, 23.31], [5.13, 16.02, 23.43], [5.18, 2.86, 23.86], [3.93, 1.95, 23.79], [6.41, 1.94, 23.76], [6.23, 8.47, 23.62], [3.82, 8.78, 24.01], [1.67, 10.6, 24.06], [5.33, 11.57, 24.11], [4.96, 13.05, 24.2], [1.79, 4.23, 24.39], [1.72, 1.94, 24.42], [1.46, 14.11, 24.61], [5.16, 8.38, 24.71], [5.1, 6.94, 25.25], [3.55, 13.11, 24.83], [5.93, 13.95, 25.02], [5.18, 3.68, 25.15], [3.63, 5.27, 25.39], [3.49, 10.76, 25.38], [1.33, 0.03, 25.43], [5.35, 9.4, 25.82], [3.36, 14.55, 38.02], [1.07, 14.55, 37.37], [2.23, 0.43, 36.58], [1.11, 14.56, 35.04], [2.25, 0.43, 34.28], [3.4, 14.56, 33.54], [2.29, 0.45, 31.99], [3.45, 14.57, 31.23], [1.19, 14.6, 30.48], [3.51, 14.59, 28.92], [1.17, 14.59, 28.17], [2.34, 0.47, 27.43], [3.36, 2.45, 38.02], [1.07, 2.45, 37.37], [2.23, 4.47, 36.58], [1.11, 2.45, 35.04], [2.25, 4.47, 34.28], [3.4, 2.45, 33.54], [2.24, 4.46, 31.98], [3.42, 2.42, 31.24], [1.14, 2.43, 30.46], [3.46, 2.39, 28.95], [1.1, 2.4, 28.14], [2.23, 4.42, 27.68], [6.79, 0.43, 38.02], [4.5, 0.43, 37.37], [5.66, 2.45, 36.58], [4.53, 0.43, 35.04], [5.68, 2.45, 34.28], [6.83, 0.43, 33.54], [5.72, 2.44, 31.98], [6.87, 0.44, 31.22], [4.6, 0.42, 30.5], [6.83, 0.42, 28.89], [4.59, 0.43, 28.12], [5.72, 2.43, 27.35], [3.36, 6.48, 38.02], [1.07, 6.48, 37.37], [2.23, 8.5, 36.58], [1.11, 6.48, 35.04], [2.25, 8.51, 34.28], [3.4, 6.48, 33.54], [2.25, 8.5, 31.98], [3.38, 6.47, 31.27], [1.1, 6.48, 30.45], [3.43, 6.43, 29.0], [1.06, 6.47, 28.15], [2.25, 8.45, 27.62], [6.79, 4.46, 38.02], [4.5, 4.46, 37.37], [5.66, 6.48, 36.58], [4.53, 4.47, 35.04], [5.68, 6.49, 34.28], [6.83, 4.47, 33.54], [5.7, 6.47, 31.98], [6.83, 4.46, 31.24], [4.53, 4.44, 30.55], [6.75, 4.44, 28.97], [4.54, 4.42, 28.22], [5.71, 6.43, 27.44], [3.36, 10.52, 38.02], [1.07, 10.52, 37.37], [2.23, 12.54, 36.58], [1.11, 10.52, 35.04], [2.25, 12.54, 34.28], [3.4, 10.52, 33.54], [2.28, 12.55, 31.97], [3.44, 10.54, 31.22], [1.2, 10.52, 30.43], [3.6, 10.49, 28.87], [1.29, 10.55, 28.14], [2.33, 12.57, 27.58], [6.79, 8.5, 38.02], [4.5, 8.5, 37.37], [5.66, 10.52, 36.58], [4.53, 8.5, 35.04], [5.68, 10.52, 34.28], [6.83, 8.5, 33.54], [5.73, 10.52, 31.96], [6.85, 8.5, 31.22], [4.54, 8.49, 30.56], [6.76, 8.55, 28.93], [4.51, 8.35, 28.28], [5.99, 10.71, 27.4], [6.79, 12.54, 38.02], [4.5, 12.54, 37.37], [5.66, 14.55, 36.58], [4.53, 12.54, 35.04], [5.68, 14.56, 34.28], [6.83, 12.54, 33.54], [5.72, 14.55, 31.97], [6.87, 12.56, 31.24], [4.57, 12.54, 30.48], [0.04, 12.61, 28.98], [4.68, 12.57, 28.16], [5.77, 14.54, 27.33]], "largest_force_eV_per_A": 0.056}, "notes_on_the_results": {"warnings": ["Ca₅P₃O₁₂F's bare levels, and so the dipole, are those of its partly filled plane, and may be far from a real surface's. So may the line-up, where the crystals hardly bond."]}, "run_times": ["structure search with the learned potential PET-MAD and D3 (264 atoms): 873 s on 16 vCPUs (AMD EPYC).", "r²SCAN+rVV10 potentials and edges of a bulk crystal in our DFT code (42 atoms): 20 s on 16 vCPUs (AMD EPYC).", "HSE06 band edges of a bulk crystal in our DFT code (42 atoms): 17 s on 60 vCPUs (AMD EPYC).", "r²SCAN+rVV10 relaxation of a slab in our DFT code, 3 runs (96 to 264 atoms): 77 to 1,356 s each on 16 vCPUs (AMD EPYC, Intel Xeon).", "r²SCAN+rVV10 single point of a slab in our DFT code (264 atoms): 283 s on 60 vCPUs (AMD EPYC).", "r²SCAN+rVV10 single point of a slab in our DFT code, 2 runs (96 to 168 atoms): 168 to 276 s each on 16 vCPUs (Intel Xeon)."]}